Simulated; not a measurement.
{"formula": "ZnNb4Te8", "space_group": "F-43m", "property": "a calculation that gave no result", "of": {"calculation": "a fit to the energies of spin orders", "settings": {"transition": "Curie"}}, "method": {"name": "a fit to the energies of spin orders, for the crystal as relaxed in r²SCAN+rVV10", "program": "The DFT code for the ground state"}, "notes": ["The remaining notes are on the crystal's structure and ground state.", "r²SCAN+rVV10 can choose the wrong magnetic order, or give one to a crystal that really has none."], "caution": "The crystal's structure or ground state is in some doubt; see the notes after the results.", "structure": {"cell": {"a": 11.188}, "sites": [["Zn", "4a", 0, 0, 0], ["Nb", "16e", 0.3975, 0.3975, 0.3975], ["Te", "16e", 0.1352, 0.1352, 0.1352], ["Te", "16e", 0.6366, 0.6366, 0.6366]], "relaxed_in": "r²SCAN+rVV10", "starting_structure": "a guess, made by putting other elements into another crystal's structure, and relaxing or resizing it with learned potentials"}, "ground_state": {"method": "r²SCAN+rVV10", "program": "dft", "energy_above_hull_meV_per_atom": 20, "magnetic_order": "ferrimagnetic"}, "notes_on_the_results": {"notes": ["Like atoms have unlike moments in this crystal, so its orders don't differ by their spins' directions alone.", "The remaining notes are on the crystal's structure and ground state.", "In its magnetic order, a distortion shifts atoms by up to 0.01 Å, which is averaged out in the structure that is given.", "Calculated moments can open a gap as narrow as this crystal's in one that is really a metal, as r²SCAN's do in TaSe₂, though a real gap may also be wider."]}}